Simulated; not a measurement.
{"formula": "BaRhF6", "space_group": "R-3", "property": "orbital make-up of the electronic states", "method": {"name": "r²SCAN, with Löwdin's projections of the states", "program": "our DFT code", "known_error": "In our tests on 61 crystals, our DFT code and VASP agreed within 0.05 eV on a centre and 1 point on a share nine times in ten, but another choice of orbitals often changes a share by 10 to 60% of itself, and typically moves a centre by 0.1 eV, or by 0.3 for an early metal's d and 0.7 for a metal's p."}, "notes": ["Our DFT code projects the states on free atoms' orbitals, made orthogonal by Löwdin's method, and our own script averages over energy, so counts and shares are approximate.", "A shell's centre is the mean energy of the middle 80% of its filled states, over all its element's atoms, and its marks are the means around their 10% and 90% points. Its count includes its share of the bonds, so a formally empty shell has one too.", "What a shell has below the lowest energy that is counted, as in the 2s bands of N, O and F, is left out, so its count can be short.", "Energies are from the valence-band top, and states are counted down to −12 eV, or −17 for Ba 5p. A shell may have gaps between its marks, so its centre is a mean and needn't be a level. Weight in a distant band can pull a mark far out, and the centre too.", "The shares of the highest filled and the lowest empty state are means over any states that are degenerate with them. Those within 0.3 eV can differ, since a flatter band nearby can outweigh that state.", "The rest of the states lies in shells that aren't named, such as most elements' outer s, or in no orbital, as between the atoms. Most metals' empty p shells aren't projected on, so their neighbours' counts and shares take in part of that weight.", "The empty d shell of Ba is projected on for the shares, and not for the counts.", "The d shell of Ba is wide enough to take in part of the neighbours' states, so its weight in the filled states can be too high.", "These states are calculated without spin–orbit coupling, which would split Ba 5p.", "The remaining notes are on the crystal's structure and ground state.", "r²SCAN can choose the wrong magnetic order, or give one to a crystal that really has none."], "caution": "The crystal's structure or ground state is in some doubt; see the notes after the results.", "values": {"filled_shells": {"Ba 5p": {"electrons_per_atom": 6.0, "centre_eV": -10.3, "lower_mark_eV": -10.4, "upper_mark_eV": -9.2}, "Rh 4d": {"electrons_per_atom": 6.6, "centre_eV": -3.28, "lower_mark_eV": -6.3, "upper_mark_eV": -0.1}, "F 2p": {"electrons_per_atom": 5.6, "centre_eV": -3.61, "lower_mark_eV": -5.7, "upper_mark_eV": -2.0}}, "shares_within_0.3_eV_of_the_valence_band_top_percent": {"Rh 4d": 62, "F 2p": 36, "Ba 5d": 1, "the rest": 1}, "shares_within_0.3_eV_of_the_conduction_band_bottom_percent": {"Rh 4d": 68, "F 2p": 30, "Ba 5d": 1, "the rest": 1}, "shares_of_the_highest_filled_state_percent": {"Rh 4d": 59, "F 2p": 39, "Ba 5d": 1, "the rest": 1}, "shares_of_the_lowest_empty_state_percent": {"Rh 4d": 71, "F 2p": 26, "Ba 5d": 2, "the rest": 1}, "other_spins_edge_below_the_valence_band_top_eV": 0.28, "other_spins_edge_above_the_conduction_band_bottom_eV": 2.16, "top_and_bottom_have_opposite_spins": false}, "structure": {"cell": {"a": 7.378, "c": 7.194}, "sites": [["Ba", "3a", 0, 0, 0], ["Rh", "3b", 0, 0, 0.5], ["F", "18f", 0.0694, 0.2315, 0.6629]], "relaxed_in": "r²SCAN", "starting_structure": "a guess, made by putting other elements into another crystal's structure, and relaxing or resizing it with learned potentials"}, "ground_state": {"method": "r²SCAN", "program": "our DFT code", "energy_above_hull_meV_per_atom": 0, "magnetic_order": "ferromagnetic", "kind_of_order_is_decided_in_this_method": false}, "notes_on_the_results": {"notes": ["The highest energy at which Ba 5p holds most of the states is −10.12 eV, and the next band begins 3.35 eV above that.", "The remaining notes are on the crystal's structure and ground state.", "The magnetic order is undecided, since the lowest states are too close to rank with confidence.", "A distortion to a lower symmetry strains the crystal by up to 2.1% and shifts atoms by up to 0.02 Å, which is averaged out in the structure that is given.", "Without a U, the gap in r²SCAN of a compound with moments on an open d shell can be several times too narrow.", "The ground state leaves out spin–orbit coupling, which is strong on Rh, and can change or remove the moments, and with them the order and any gap."]}, "run_times": {"this_property": ["Our DFT code, r²SCAN single point with density of states, 2 runs (8 atoms, 6×6×6 k-mesh, 12×12×12 k-mesh for the density of states, spin-polarised): 48 s to 2.0 min each on 16 vCPUs.", "Of these, the runs added for the analysis of the shells (methods run: r²SCAN) used 32 vCPU-minutes.", "Of these, the runs added for the analysis of the band edges (methods run: r²SCAN) used 13 vCPU-minutes.", "A calculation may also rest on runs that weren't added for it."]}}